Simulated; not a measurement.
{"material": "F-43m BeS(110) on I4/mmm Bi₂O₂Se(103)", "family": "junctions of semiconductors and insulators", "design": {"substrate": "Bi2O2Se", "film": "BeS", "fit": 1}, "method": "One abrupt interface between two stoichiometric slabs in vacuum, at 0 K, with the film strained to the substrate. Indices are on the axes of each space group's standard setting. Each crystal was relaxed beforehand in r²SCAN+rVV10 in VASP. The learned potential PET-MAD ranked its faces and endings, and with D3 chose the arrangement, and but for magnetic metals and some other magnets set the film's thinning and inner displacements and each slab's far face, which DFT holds as they are. r²SCAN+rVV10 in our DFT code (PAW, 480 eV, dipole correction) relaxed up to 6 Å on each side of the interface, and the same atoms of each slab alone, for up to three pairs of endings. The values are those of the pair with the highest work of separation less the cost of its two cuts, which is the potential's less what the bare slabs gain in DFT. Band edges are those of the unstrained bulk crystals in HSE06, plus any spin–orbit shift, lined up by the atoms' potentials in each slab's middle, and followed to the interface along any field there. The spin–orbit shifts of Bi₂O₂Se are HSE06's own, on that build. They're how far the whole zone's edges move, against the mean potential, when the coupling is turned on.", "check_against_measurements": {"summary": "The valence offsets were compared with published measurements on 103 pairs, whatever face was measured, and the conduction offsets on 40, many of them derived from measured gaps. They were 0.91 and 0.93 eV off (root mean square). Half of the valence offsets were within 0.38 eV, but 19 missed by over 1 eV, and the worst by 3.9 eV. Sorted afterwards, those with a face that is said to be made neutral by a partly filled plane, or with a warning of a field, did no better than predicting no change, and those with a gap of over 6 eV were about 1.2 eV off. The work and the dipole are unchecked. About a fifth of the library was added after this comparison: most of its magnets, ordered alloys and semimetals, every crystal of over 24 atoms, and those with Pr, Nd or a noble gas.", "properties": {"valence offset": {"bar": "missed, with a mean error in a change of 0.92 eV, against a bar of 0.35 and 1.76 for predicting no change", "least_change_taken_as_resolved": "0.95 eV"}, "conduction offset": {"bar": "missed, with a mean error in a change of 0.70 eV, against a bar of 0.35 and 1.42 for predicting no change", "least_change_taken_as_resolved": "0.95 eV"}}}, "known_limit": "Our DFT code often warns that a k-mesh, which is shifted off Γ, lacks the crystal's symmetry. For 107 bulk crystals with that warning, the HSE06 gaps were within 0.1 eV of VASP's. Its effect on the slabs is untested.", "warnings": ["Nothing tests how far the two crystals would react in time, or whether this interface could be grown. Other faces, endings or oxygen contents can give very different values."], "caution": "Some of these results are doubtful; see the notes after them.", "substrate": {"formula": "Bi2O2Se", "space_group": "I4/mmm", "lattice_lengths_A": [3.884, 3.884, 12.224], "face": "(103)", "cells_in_the_ending": 1, "outer_planes_before_relaxing": "O, BiSe at 0.6 Å, Bi at 0.9 Å, O at 1.4 Å", "on_the_relaxed_bare_face": "each element's outermost atom lies at a depth of 0.0 Å for O, 0.6 Å for Bi and 0.8 Å for Se", "hse06_gap_eV": 0.86, "r2scan_rvv10_gap_without_spin_orbit_coupling_eV": 0.85, "spin_orbit_coupling_included": true, "bare_ionisation_energy_eV": 5.47, "bare_electron_affinity_eV": 4.62}, "film": {"formula": "BeS", "space_group": "F-43m", "lattice_lengths_A": [4.865, 4.865, 4.865], "face": "(110)", "cells_in_the_ending": 1, "outer_planes_before_relaxing": "BeS, BeS at 1.7 Å", "on_the_relaxed_bare_face": "each element's outermost atom lies at a depth of 0.0 Å for S and 0.5 Å for Be", "note": "The lattice lengths are the unstrained crystal's, and the bare levels the strained film's.", "hse06_gap_eV": 4.08, "r2scan_rvv10_gap_without_spin_orbit_coupling_eV": 3.53, "spin_orbit_coupling_included": false, "bare_ionisation_energy_eV": 7.13, "bare_electron_affinity_eV": 3.05}, "fit": "6 cells of BeS(110) on 3 of Bi₂O₂Se(103), with [1-10] along [3-3-1], in 98.4 Å² and 252 atoms; the film is strained by +0.2% and −2.2% in the plane and +0.8% along its normal", "values": {"valence_offset_eV": -0.41, "conduction_offset_eV": 2.81, "work_of_separation_J_per_m2": 0.63, "shortest_distance_across_A": 1.55, "interface_dipole_eV": 1.24, "alignment": "straddling (type I), with the lower conduction edge in Bi₂O₂Se and the higher valence edge in Bi₂O₂Se"}, "standard_errors": {}, "definitions": {"valence_offset_eV": "The film's valence edge less the substrate's.", "conduction_offset_eV": "The film's conduction edge less the substrate's.", "work_of_separation_J_per_m2": "The energy to part the interface into two relaxed slabs, with the film still strained.", "shortest_distance_across_A": "The shortest distance between an atom of the substrate and one of the film.", "interface_dipole_eV": "How far joining raises the film's levels against the substrate's, from where a common vacuum level puts them."}, "search": ["the learned potential PET-MAD, with D3's dispersion, relaxed 32 placings, and has a work of separation of 0.66 J/m² for this one", "Bi₂O₂Se ends, before relaxing and in one cell of its face, in O, BiSe at 0.6 Å, Bi at 0.9 Å, O at 1.4 Å", "BeS ends, before relaxing and in one cell of its face, in BeS, BeS at 1.7 Å"], "other_endings": [], "bonding": "shortest distance across 1.55 Å (Be–O, the film's atom first); contacts within 1.17 times their covalent radii and 0.7 Å of both atoms' shortest: Be–O 2.0 per nm² at 1.55–1.56 Å", "structure": {"cell_A": [[-5.827, -8.444, 0.0], [5.827, -8.444, 0.0], [0.0, 0.0, 53.76]], "symbols": "O Bi Se Bi O O Bi Se Bi O O Bi Se Bi O O Bi Se Bi O O Bi Se Bi O O Bi Se Bi O O Bi Se Bi O O Bi Se Bi O O Bi Se Bi O O Bi Se Bi O O Bi Se Bi O O Bi Se Bi O O Bi Se Bi O O Bi Se Bi O O Bi Se Bi O O Bi Se Bi O O Bi Se Bi O O Bi Se Bi O O Bi Se Bi O O Bi Se Bi O O Bi Se Bi O O Bi Se Bi O O Bi Se Bi O O Bi Se Bi O Be S Be S Be S Be S Be S Be S Be S Be S Be S Be S Be S Be S Be S Be S Be S Be S Be S Be S Be S Be S Be S Be S Be S Be S Be S Be S Be S Be S Be S Be S Be S Be S Be S Be S Be S Be S Be S Be S Be S Be S Be S Be S Be S Be S Be S Be S Be S Be S Be S Be S Be S Be S Be S Be S Be S Be S Be S Be S Be S Be S Be S Be S Be S Be S Be S Be S", "substrate_atoms": 120, "positions_from_the_learned_potential_A": [[-0.03, -1.76, 6.54], [-0.02, -4.0, 7.07], [-1.95, -6.45, 7.33], [3.8, -9.37, 7.37], [-1.96, -3.07, 7.88], [-0.01, -4.31, 9.26], [-0.0, -6.6, 9.67], [0.03, -0.81, 9.9], [-1.95, -3.46, 10.22], [-1.95, -5.65, 10.68], [-0.0, -7.04, 12.05], [3.88, -9.29, 12.58], [-0.0, -3.49, 12.75], [-1.94, -6.13, 12.92], [-1.94, -8.38, 13.45], [3.88, -9.72, 14.86], [-1.94, -3.53, 15.39], [-0.0, -6.17, 15.56], [-0.0, -0.36, 15.73], [-0.0, -2.62, 16.26], [-1.94, -3.96, 17.67], [-1.94, -6.21, 18.21], [3.88, -8.85, 18.37], [-0.0, -3.04, 18.54], [-0.0, -5.3, 19.08], [-1.94, -6.64, 20.48], [-0.0, -0.44, 21.02], [-1.94, -3.08, 21.19], [-0.0, -5.72, 21.35], [-0.0, -7.98, 21.89], [0.01, -0.95, 23.27], [-0.06, -3.13, 23.83], [-2.04, -5.71, 24.28], [0.05, -8.33, 24.3], [3.84, -10.65, 24.72], [-0.02, -3.51, 26.06], [0.02, -5.57, 27.01], [-1.96, -8.59, 26.54], [4.05, -10.79, 27.12], [-0.92, -4.17, 28.38], [-1.97, -10.2, 6.54], [-1.97, -12.44, 7.07], [1.93, -6.45, 7.33], [-3.96, -9.37, 7.37], [1.92, -3.07, 7.88], [-1.95, -12.75, 9.26], [3.88, -6.6, 9.67], [-1.92, -9.25, 9.9], [1.93, -3.46, 10.22], [1.93, -5.65, 10.68], [3.88, -7.04, 12.05], [-3.88, -9.29, 12.58], [-1.94, -11.93, 12.75], [1.94, -6.13, 12.92], [1.94, -8.38, 13.45], [-3.88, -9.72, 14.86], [1.94, -3.53, 15.39], [3.88, -6.17, 15.56], [-1.94, -8.81, 15.73], [-1.94, -11.06, 16.26], [1.94, -3.96, 17.67], [1.94, -6.21, 18.21], [-3.88, -8.85, 18.37], [-1.94, -11.49, 18.54], [-1.94, -13.74, 19.08], [1.94, -6.64, 20.48], [-1.94, -8.89, 21.02], [1.94, -3.08, 21.19], [3.88, -5.72, 21.35], [3.88, -7.98, 21.89], [-1.98, -9.37, 23.24], [-1.91, -11.57, 23.76], [1.98, -5.81, 23.89], [3.8, -8.38, 24.26], [-3.86, -10.77, 24.66], [-1.82, -11.99, 26.01], [-1.87, -13.96, 26.96], [1.94, -8.47, 26.61], [-3.86, -10.96, 26.91], [1.99, -4.86, 27.27], [1.91, -10.2, 6.54], [1.92, -12.44, 7.07], [-0.01, -14.9, 7.33], [-0.08, -9.37, 7.37], [-0.02, -11.51, 7.88], [1.93, -12.75, 9.26], [-3.89, -6.6, 9.67], [1.97, -9.25, 9.9], [-0.01, -11.91, 10.22], [-0.01, -14.09, 10.68], [-3.88, -7.04, 12.05], [-0.0, -9.29, 12.58], [1.94, -11.93, 12.75], [-0.0, -14.57, 12.92], [-0.0, -16.82, 13.45], [-0.0, -9.72, 14.86], [-0.0, -11.97, 15.39], [-3.88, -6.17, 15.56], [1.94, -8.81, 15.73], [1.94, -11.06, 16.26], [-0.0, -12.4, 17.67], [-0.0, -14.65, 18.21], [-0.0, -8.85, 18.37], [1.94, -11.49, 18.54], [1.94, -13.74, 19.08], [-0.0, -15.08, 20.48], [1.94, -8.89, 21.02], [-0.0, -11.53, 21.19], [-3.88, -5.72, 21.35], [-3.88, -7.98, 21.89], [1.96, -9.3, 23.28], [1.94, -11.47, 23.87], [0.05, -14.26, 24.29], [-3.88, -8.55, 24.15], [0.02, -10.58, 24.69], [1.79, -12.04, 26.17], [-3.91, -5.73, 26.28], [0.06, -0.31, 26.78], [-0.08, -10.8, 26.99], [-0.92, -12.61, 28.33], [-3.89, -10.26, 46.73], [-0.22, -15.02, 47.22], [0.68, -15.69, 45.45], [-5.13, -9.35, 45.39], [-4.17, -10.07, 43.65], [-0.27, -14.99, 43.69], [0.68, -15.69, 41.95], [-5.13, -9.35, 41.95], [-4.17, -10.06, 40.22], [-0.28, -14.98, 40.22], [0.68, -15.69, 38.48], [-5.13, -9.35, 38.48], [-4.17, -10.06, 36.75], [-0.28, -14.98, 36.75], [0.68, -15.69, 35.02], [-5.13, -9.35, 35.02], [-4.16, -10.07, 33.34], [-0.27, -14.97, 33.29], [0.68, -15.66, 31.54], [-5.16, -9.31, 31.65], [-3.92, -10.21, 30.36], [-0.19, -15.07, 29.76], [-1.95, -7.45, 46.73], [1.73, -12.2, 47.22], [2.62, -12.88, 45.45], [-3.19, -6.54, 45.39], [-2.23, -7.25, 43.65], [1.67, -12.17, 43.69], [2.62, -12.88, 41.95], [-3.19, -6.54, 41.95], [-2.23, -7.25, 40.22], [1.67, -12.17, 40.22], [2.62, -12.88, 38.48], [-3.19, -6.54, 38.48], [-2.23, -7.25, 36.75], [1.67, -12.17, 36.75], [2.62, -12.88, 35.02], [-3.19, -6.54, 35.02], [-2.23, -7.24, 33.3], [1.67, -12.17, 33.28], [2.61, -12.85, 31.5], [-3.19, -6.52, 31.56], [-1.96, -7.44, 30.22], [1.72, -12.19, 29.7], [-0.01, -13.08, 46.73], [-2.16, -9.39, 47.22], [-1.26, -10.06, 45.45], [-1.25, -12.17, 45.39], [-0.29, -12.88, 43.65], [-2.21, -9.36, 43.69], [-1.26, -10.06, 41.95], [-1.25, -12.17, 41.95], [-0.29, -12.88, 40.22], [-2.22, -9.35, 40.22], [-1.26, -10.06, 38.48], [-1.25, -12.17, 38.48], [-0.29, -12.88, 36.75], [-2.22, -9.35, 36.75], [-1.26, -10.06, 35.02], [-1.25, -12.17, 35.02], [-0.3, -12.87, 33.28], [-2.21, -9.36, 33.29], [-1.26, -10.12, 31.56], [-1.21, -12.2, 31.52], [-0.28, -12.96, 29.69], [-2.17, -9.4, 29.8], [-0.01, -4.63, 46.73], [3.67, -9.39, 47.22], [4.57, -10.06, 45.45], [-1.25, -3.72, 45.39], [-0.29, -4.44, 43.65], [3.61, -9.36, 43.69], [4.57, -10.06, 41.95], [-1.25, -3.72, 41.95], [-0.29, -4.43, 40.22], [3.61, -9.35, 40.22], [4.57, -10.06, 38.48], [-1.25, -3.72, 38.48], [-0.29, -4.43, 36.75], [3.61, -9.35, 36.75], [4.57, -10.06, 35.02], [-1.25, -3.72, 35.02], [-0.29, -4.43, 33.28], [3.6, -9.35, 33.3], [4.58, -10.1, 31.58], [-1.27, -3.73, 31.57], [-0.34, -4.42, 29.8], [3.65, -9.4, 29.82], [1.93, -10.26, 46.73], [-0.22, -6.57, 47.22], [0.68, -7.25, 45.45], [0.69, -9.35, 45.39], [1.65, -10.07, 43.65], [-0.27, -6.54, 43.69], [0.68, -7.25, 41.95], [0.7, -9.35, 41.95], [1.65, -10.06, 40.22], [-0.28, -6.54, 40.22], [0.68, -7.25, 38.48], [0.7, -9.35, 38.48], [1.65, -10.06, 36.75], [-0.28, -6.54, 36.75], [0.68, -7.25, 35.02], [0.7, -9.35, 35.02], [1.66, -10.08, 33.32], [-0.26, -6.54, 33.27], [0.72, -7.25, 31.53], [0.69, -9.36, 31.59], [1.9, -10.29, 30.27], [-0.2, -6.58, 29.79], [3.87, -7.45, 46.73], [1.73, -3.76, 47.22], [2.62, -4.43, 45.45], [2.64, -6.54, 45.39], [3.6, -7.25, 43.65], [1.67, -3.73, 43.69], [2.62, -4.43, 41.95], [2.64, -6.54, 41.95], [3.59, -7.25, 40.22], [1.67, -3.72, 40.22], [2.62, -4.43, 38.48], [2.64, -6.54, 38.48], [3.59, -7.25, 36.75], [1.67, -3.72, 36.75], [2.62, -4.43, 35.02], [2.64, -6.54, 35.02], [3.6, -7.24, 33.31], [1.67, -3.73, 33.3], [2.65, -4.39, 31.55], [2.66, -6.53, 31.57], [3.9, -7.44, 30.26], [1.65, -3.67, 29.9]], "relaxed_positions_A": [[-0.03, -1.76, 6.54], [-0.02, -4.0, 7.07], [-1.95, -6.45, 7.33], [3.8, -9.37, 7.37], [-1.96, -3.07, 7.88], [-0.01, -4.31, 9.26], [-0.0, -6.6, 9.67], [0.03, -0.81, 9.9], [-1.95, -3.46, 10.22], [-1.95, -5.65, 10.68], [0.0, -7.04, 12.05], [3.88, -9.29, 12.58], [0.0, -3.49, 12.75], [-1.94, -6.13, 12.92], [-1.94, -8.38, 13.45], [3.88, -9.72, 14.86], [-1.94, -3.53, 15.39], [0.0, -6.17, 15.56], [0.0, -0.36, 15.73], [0.0, -2.62, 16.26], [-1.94, -3.96, 17.67], [-1.94, -6.21, 18.21], [3.88, -8.85, 18.37], [0.0, -3.04, 18.54], [0.0, -5.3, 19.08], [-1.94, -6.64, 20.48], [0.0, -0.44, 21.02], [-1.94, -3.08, 21.19], [0.0, -5.72, 21.35], [0.0, -7.98, 21.89], [0.01, -0.95, 23.26], [-0.06, -3.11, 23.84], [-2.04, -5.7, 24.27], [0.06, -8.32, 24.28], [3.84, -10.64, 24.72], [-0.03, -3.5, 26.06], [0.03, -5.54, 26.99], [-1.97, -8.59, 26.55], [4.03, -10.79, 27.11], [-0.91, -4.17, 28.37], [-1.97, -10.2, 6.54], [-1.97, -12.44, 7.07], [1.93, -6.45, 7.33], [-3.96, -9.37, 7.37], [1.92, -3.07, 7.88], [-1.95, -12.75, 9.26], [3.88, -6.6, 9.67], [-1.92, -9.25, 9.9], [1.93, -3.46, 10.22], [1.93, -5.65, 10.68], [3.88, -7.04, 12.05], [-3.88, -9.29, 12.58], [-1.94, -11.93, 12.75], [1.94, -6.13, 12.92], [1.94, -8.38, 13.45], [-3.88, -9.72, 14.86], [1.94, -3.53, 15.39], [3.88, -6.17, 15.56], [-1.94, -8.81, 15.73], [-1.94, -11.06, 16.26], [1.94, -3.96, 17.67], [1.94, -6.21, 18.21], [-3.88, -8.85, 18.37], [-1.94, -11.49, 18.54], [-1.94, -13.74, 19.08], [1.94, -6.64, 20.48], [-1.94, -8.89, 21.02], [1.94, -3.08, 21.19], [3.88, -5.72, 21.35], [3.88, -7.98, 21.89], [-1.97, -9.37, 23.24], [-1.9, -11.55, 23.79], [1.97, -5.81, 23.9], [3.81, -8.37, 24.26], [-3.86, -10.75, 24.67], [-1.82, -11.96, 26.02], [-1.88, -13.93, 26.96], [1.94, -8.48, 26.61], [-3.86, -10.92, 26.92], [1.99, -4.85, 27.28], [1.91, -10.2, 6.54], [1.92, -12.44, 7.07], [-0.01, -14.9, 7.33], [-0.08, -9.37, 7.37], [-0.02, -11.51, 7.88], [1.93, -12.75, 9.26], [-3.89, -6.6, 9.67], [1.97, -9.25, 9.9], [-0.01, -11.91, 10.22], [-0.01, -14.09, 10.68], [-3.88, -7.04, 12.05], [0.0, -9.29, 12.58], [1.94, -11.93, 12.75], [0.0, -14.57, 12.92], [0.0, -16.82, 13.45], [0.0, -9.72, 14.86], [0.0, -11.97, 15.39], [-3.88, -6.17, 15.56], [1.94, -8.81, 15.73], [1.94, -11.06, 16.26], [0.0, -12.4, 17.67], [0.0, -14.65, 18.21], [0.0, -8.85, 18.37], [1.94, -11.49, 18.54], [1.94, -13.74, 19.08], [0.0, -15.08, 20.48], [1.94, -8.89, 21.02], [0.0, -11.53, 21.19], [-3.88, -5.72, 21.35], [-3.88, -7.98, 21.89], [1.95, -9.29, 23.28], [1.94, -11.46, 23.88], [0.04, -14.25, 24.29], [-3.88, -8.54, 24.14], [0.02, -10.57, 24.71], [1.81, -12.03, 26.16], [-3.91, -5.7, 26.27], [0.04, -0.3, 26.75], [-0.1, -10.77, 27.0], [-0.92, -12.61, 28.33], [-3.89, -10.27, 46.76], [-0.21, -15.03, 47.26], [0.68, -15.7, 45.49], [-5.13, -9.36, 45.42], [-4.17, -10.07, 43.69], [-0.27, -14.99, 43.72], [0.68, -15.7, 41.98], [-5.13, -9.36, 41.98], [-4.17, -10.07, 40.25], [-0.27, -14.99, 40.25], [0.68, -15.7, 38.52], [-5.13, -9.36, 38.52], [-4.17, -10.07, 36.78], [-0.27, -14.99, 36.78], [0.68, -15.7, 35.05], [-5.13, -9.36, 35.05], [-4.16, -10.08, 33.37], [-0.27, -14.98, 33.32], [0.68, -15.67, 31.56], [-5.15, -9.32, 31.67], [-3.92, -10.22, 30.38], [-0.2, -15.07, 29.78], [-1.95, -7.45, 46.76], [1.73, -12.21, 47.26], [2.63, -12.88, 45.49], [-3.19, -6.54, 45.42], [-2.23, -7.26, 43.69], [1.67, -12.18, 43.72], [2.63, -12.88, 41.98], [-3.18, -6.54, 41.98], [-2.23, -7.25, 40.25], [1.67, -12.17, 40.25], [2.63, -12.88, 38.52], [-3.18, -6.54, 38.52], [-2.23, -7.25, 36.78], [1.67, -12.17, 36.78], [2.63, -12.88, 35.05], [-3.18, -6.54, 35.05], [-2.22, -7.25, 33.33], [1.67, -12.18, 33.31], [2.61, -12.85, 31.52], [-3.18, -6.53, 31.58], [-1.96, -7.45, 30.23], [1.72, -12.19, 29.72], [-0.01, -13.08, 46.76], [-2.15, -9.4, 47.26], [-1.26, -10.07, 45.49], [-1.25, -12.17, 45.42], [-0.29, -12.89, 43.69], [-2.21, -9.36, 43.72], [-1.26, -10.07, 41.98], [-1.24, -12.17, 41.98], [-0.29, -12.88, 40.25], [-2.21, -9.36, 40.25], [-1.26, -10.07, 38.52], [-1.24, -12.17, 38.52], [-0.29, -12.88, 36.78], [-2.21, -9.36, 36.78], [-1.26, -10.07, 35.05], [-1.24, -12.17, 35.05], [-0.29, -12.87, 33.3], [-2.21, -9.36, 33.32], [-1.25, -10.13, 31.58], [-1.21, -12.2, 31.55], [-0.29, -12.95, 29.7], [-2.17, -9.41, 29.83], [-0.01, -4.64, 46.76], [3.67, -9.4, 47.26], [4.57, -10.07, 45.49], [-1.25, -3.73, 45.42], [-0.29, -4.44, 43.69], [3.62, -9.36, 43.72], [4.57, -10.07, 41.98], [-1.24, -3.73, 41.98], [-0.29, -4.44, 40.25], [3.61, -9.36, 40.25], [4.57, -10.07, 38.52], [-1.24, -3.73, 38.52], [-0.29, -4.44, 36.78], [3.61, -9.36, 36.78], [4.57, -10.07, 35.05], [-1.24, -3.73, 35.05], [-0.29, -4.44, 33.31], [3.61, -9.36, 33.33], [4.58, -10.11, 31.6], [-1.26, -3.74, 31.58], [-0.34, -4.42, 29.8], [3.65, -9.4, 29.83], [1.94, -10.27, 46.76], [-0.21, -6.58, 47.26], [0.68, -7.25, 45.49], [0.7, -9.36, 45.42], [1.66, -10.07, 43.69], [-0.27, -6.55, 43.72], [0.68, -7.25, 41.98], [0.7, -9.36, 41.98], [1.66, -10.07, 40.25], [-0.27, -6.54, 40.25], [0.68, -7.25, 38.52], [0.7, -9.36, 38.52], [1.66, -10.07, 36.78], [-0.27, -6.54, 36.78], [0.68, -7.25, 35.05], [0.7, -9.36, 35.05], [1.66, -10.08, 33.35], [-0.26, -6.55, 33.3], [0.72, -7.26, 31.55], [0.7, -9.37, 31.62], [1.9, -10.28, 30.28], [-0.2, -6.59, 29.8], [3.88, -7.45, 46.76], [1.73, -3.77, 47.26], [2.63, -4.44, 45.49], [2.64, -6.54, 45.42], [3.6, -7.26, 43.69], [1.67, -3.74, 43.72], [2.63, -4.44, 41.98], [2.64, -6.54, 41.98], [3.6, -7.25, 40.25], [1.67, -3.73, 40.25], [2.63, -4.44, 38.52], [2.64, -6.54, 38.52], [3.6, -7.25, 36.78], [1.67, -3.73, 36.78], [2.63, -4.44, 35.05], [2.64, -6.54, 35.05], [3.61, -7.25, 33.34], [1.67, -3.74, 33.33], [2.65, -4.4, 31.57], [2.66, -6.53, 31.59], [3.89, -7.44, 30.27], [1.65, -3.67, 29.92]], "largest_force_eV_per_A": 0.028}, "notes_on_the_results": {"warnings": ["The joined cell has rearranged, moving an atom of O in Bi₂O₂Se by 1.5 Å, and another search could end elsewhere.", "The comparison with measurements had no search of the whole zone, and took every spin–orbit shift from r²SCAN, so it doesn't test how the edges of Bi₂O₂Se are found here."]}, "run_times": ["structure search with the learned potential PET-MAD and D3 (252 atoms): 444 s on 16 vCPUs (Intel Xeon).", "r²SCAN+rVV10 potentials and edges of a bulk crystal in our DFT code, 2 runs (2 to 5 atoms): 4 to 5 s each on 16 vCPUs (AMD EPYC).", "HSE06 band edges of a bulk crystal in our DFT code, 2 runs (2 to 5 atoms): 6 s each on 16 vCPUs (AMD EPYC).", "r²SCAN+rVV10 relaxation of a slab in our DFT code, 3 runs (120 to 252 atoms): 52 to 427 s each on 16 vCPUs (AMD EPYC, Intel Xeon).", "r²SCAN+rVV10 single point of a slab in our DFT code, 3 runs (120 to 252 atoms): 20 to 279 s each on 16 vCPUs (AMD EPYC).", "HSE06 band edges of Bi₂O₂Se, at listed points and over the zone, in our DFT code (5 atoms): 14 s on 16 vCPUs (AMD EPYC).", "HSE06 band edges of Bi₂O₂Se over the zone, without and with spin–orbit coupling, each started from r²SCAN, in our DFT code (5 atoms): 34 s on 16 vCPUs (Intel Xeon).", "HSE06 band edges of BeS, at listed points and over the zone, in our DFT code (2 atoms): 8 s on 16 vCPUs (AMD EPYC)."]}